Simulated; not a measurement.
{"formula": "YV2Ir2", "space_group": "I4/mmm", "property": "Bader charges", "method": {"name": "r²SCAN, with Bader's analysis of the density", "program": "our DFT code", "known_error": "In our tests on over 100 crystals, our DFT code's and VASP's mean charges of an element differed by 0.01 e in the median, and by about 0.3 e at most, in perchlorates, where our DFT code's match a calculation with all the electrons."}, "notes": ["A Bader charge is not an oxidation state: in a salt it's usually smaller, and in an alloy it also counts how the atoms share the space.", "Our own script averages the atoms' charges, and gives any maximum of the density on a bond between two like atoms of a non-metal or metalloid to those atoms.", "Electrons between the atoms, as in an electride, count as an atom's unless the density has a maximum there.", "The values leave out spin–orbit coupling."], "caution": "The crystal's structure or ground state is in some doubt; see the notes after the results.", "values": {"mean_charges_e": {"Y": 1.78, "V": 1.08, "Ir": -1.97}, "mean_basin_volumes_Å3": {"Y": 15.3, "V": 10.8, "Ir": 26.5}}, "structure": {"cell": {"a": 4.192, "c": 10.237}, "sites": [["Y", "2a", 0, 0, 0], ["V", "4d", 0, 0.5, 0.25], ["Ir", "4e", 0, 0, 0.3729]], "relaxed_in": "r²SCAN", "starting_structure": "a guess, made by putting other elements into a known structure and scaling its cell"}, "ground_state": {"method": "r²SCAN", "program": "our DFT code", "energy_above_hull_meV_per_atom": 89, "magnetic_order": "antiferromagnetic"}, "notes_on_the_results": {"notes": ["The remaining notes are on the crystal's structure and ground state.", "Only some starts reach its moments, and DFT often gives such a metal moments that the real one lacks, so this one's may not be real."]}, "run_times": {"this_property": ["Our DFT code, r²SCAN single point with Bader charges (10 atoms, 486 k-points, spin-polarised): 73 s on 4 vCPUs (AMD EPYC)."]}}